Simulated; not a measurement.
{"material": "P6₃/mmc Ti₂InN(10-10) on Cmc2₁ Ag₂GeS₃(100)", "family": "metals on semiconductors and insulators", "design": {"substrate": "Ag2GeS3", "film": "Ti2InN", "fit": 1}, "method": "One abrupt interface between two stoichiometric slabs in vacuum, at 0 K, with the film strained to the substrate. Indices are on the axes of each space group's standard setting. Each crystal was relaxed beforehand in r²SCAN+rVV10 in VASP. The learned potential PET-MAD ranked its faces and endings, and with D3 chose the arrangement, and but for magnetic metals and some other magnets set the film's thinning and inner displacements and each slab's far face, which DFT holds as they are. r²SCAN+rVV10 in our DFT code (PAW, 480 eV, dipole correction) relaxed up to 6 Å on each side of the interface, and the same atoms of each slab alone, for up to three pairs of endings. The values are those of the pair with the highest work of separation less the cost of its two cuts, which is the potential's less what the bare slabs gain in DFT. Band edges are those of the unstrained bulk crystals in HSE06, plus any spin–orbit shift from r²SCAN in VASP, lined up by the atoms' potentials in each slab's middle, and followed to the interface along any field there.", "check_against_measurements": {"summary": "The barriers were compared with published measurements on 249 pairs, whatever face was measured and with a pair's two barriers related by its measured gap, and were 0.45 eV off for electrons and 0.53 for holes (root mean square), with the largest misses on wide gaps. Their differences between two substrates under one metal beat predicting none, though for electrons only narrowly without the gaps of over 5 eV, but those between two metals on one substrate didn't: they were 0.44 eV off against 0.38, though 70% of those measured at 0.2 eV or more had the right sign. The works were compared with those of 62 pairs, mostly from liquid drops on ceramics or glass and then raised by 28% (the median by which the solid metals' calculated surface energies exceed their liquids' measured surface tensions), and were 0.76 J/m² too high on average, most of all on nitrides, SiC and diamond, and their differences were worse than predicting none (1.04 against 0.54 J/m²). The dipole is unchecked. Where two metals' barriers were calculated to differ by 0.65 eV or more, the measured difference was typically a third of that, so a ranking of metals is the calculation's, and may not hold in real contacts. The 25 electron barriers that were calculated at 0.6 eV or less, with 1.5 eV or more for holes, were 0.5 eV too low on average. About a fifth of the library was added after this comparison: most of its magnets, ordered alloys and semimetals, every crystal of over 24 atoms, and those with Pr, Nd or a noble gas. Eleven electron barriers with those metals, seven of them Cr's, were then 0.77 eV off, or 0.43 without Cr on BN, which was 2.2 eV too low. Three more were stopped unfinished.", "properties": {"electron barrier": {"bar": "missed, with an error in a change of substrate of 0.63 eV, against a bar of 0.40 and 1.31 for predicting no change", "least_change_taken_as_resolved": "0.65 eV"}, "hole barrier": {"bar": "missed, with an error in a change of substrate of 0.80 eV, against a bar of 0.40 and 1.71 for predicting no change", "least_change_taken_as_resolved": "0.8 eV"}}, "failed": {"a barrier's change between two metals on one substrate": "an error of 0.44 eV, against a bar of 0.40 and 0.38 for predicting no change", "work of separation": "an error in a change of 1.04 J/m², against a bar of 0.45 and 0.54 for predicting no change"}}, "known_limit": "Against measurements of liquid metals on crystals with a gap, this method's works of separation did worse than predicting no change. They are those of ideal, clean faces, and can be many times the measured ones, above all on diamond, SiC and nitrides.", "warnings": ["Nothing tests how far the two crystals would react in time, or whether this interface could be grown. Other faces, endings or oxygen contents can give very different values."], "caution": "Some of these results are doubtful; see the notes after them.", "substrate": {"formula": "Ag2GeS3", "space_group": "Cmc2_1", "lattice_lengths_A": [11.71, 6.995, 6.43], "face": "(100)", "cells_in_the_ending": 1, "outer_planes_before_relaxing": "Ag₂S₂, Ge₂S₂ at 1.8 Å", "on_the_relaxed_bare_face": "each element's outermost atom lies at a depth of 0.0 Å for S, 0.7 Å for Ag and 1.9 Å for Ge", "hse06_gap_eV": 1.62, "r2scan_rvv10_gap_without_spin_orbit_coupling_eV": 0.92, "spin_orbit_coupling_included": true, "bare_ionisation_energy_eV": 6.19, "bare_electron_affinity_eV": 4.57}, "film": {"formula": "Ti2InN", "space_group": "P6_3/mmc", "lattice_lengths_A": [3.065, 3.065, 13.999], "face": "(10-10)", "cells_in_the_ending": 1, "outer_planes_before_relaxing": "In, Ti₂ at 0.9 Å, N₂ at 1.8 Å, Ti₂In at 2.7 Å", "on_the_relaxed_bare_face": "each element's outermost atom lies at a depth of 0.0 Å for In, 1.1 Å for Ti and 1.7 Å for N", "note": "The lattice lengths are the unstrained crystal's, and the bare levels the strained film's.", "bare_work_function_eV": 3.92}, "fit": "2 cells of Ti₂InN(10-10) on 2 of Ag₂GeS₃(100), with [1-210] along [001], in 90.0 Å² and 176 atoms; the film is strained by +4.9% and −0.1% in the plane and −0.6% along its normal", "values": {"electron_barrier_eV": 0.32, "hole_barrier_eV": 1.3, "work_of_separation_J_per_m2": 1.14, "shortest_distance_across_A": 2.4, "interface_dipole_eV": -0.97}, "standard_errors": {}, "definitions": {"electron_barrier_eV": "The substrate's conduction edge less the Fermi level.", "hole_barrier_eV": "The Fermi level less the substrate's valence edge.", "work_of_separation_J_per_m2": "The energy to part the interface into two relaxed slabs, with the film still strained.", "shortest_distance_across_A": "The shortest distance between an atom of the substrate and one of the film.", "interface_dipole_eV": "How far joining raises the film's levels against the substrate's, from where a common vacuum level puts them."}, "search": ["the learned potential PET-MAD, with D3's dispersion, relaxed 32 placings, and has a work of separation of 1.35 J/m² for this one", "Ag₂GeS₃ ends, before relaxing and in one cell of its face, in Ag₂S₂, Ge₂S₂ at 1.8 Å", "Ti₂InN ends, before relaxing and in one cell of its face, in In, Ti₂ at 0.9 Å, N₂ at 1.8 Å, Ti₂In at 2.7 Å"], "other_endings": [], "bonding": "shortest distance across 2.40 Å (Ti–S, the film's atom first); contacts within 1.17 times their covalent radii and 0.7 Å of both atoms' shortest: Ti–S 6.7 per nm² at 2.40–2.73 Å, In–S 1.1 per nm² at 2.60 Å, In–Ag 6.7 per nm² at 2.71–3.06 Å, In–Ge 1.1 per nm² at 2.73 Å, Ti–Ag 6.7 per nm² at 2.80–3.09 Å", "structure": {"cell_A": [[6.43, 0.0, 0.0], [0.0, 13.99, 0.0], [0.0, 0.0, 50.4]], "symbols": "S S Ag Ag Ge Ge S S Ag Ag S S S S Ag Ag Ge Ge S S Ag Ag S S S S Ag Ag Ge Ge S S Ag Ag S S S S Ag Ag Ge Ge S S Ag Ag S S S S Ag Ag Ge Ge S S Ag Ag S S S S Ag Ag Ge Ge S S Ag Ag S S S S Ag Ag Ge Ge S S Ag Ag S S S S Ag Ag Ge Ge S S Ag Ag S S In Ti Ti N N Ti Ti In Ti Ti In N N Ti Ti In Ti Ti In N N Ti Ti In Ti Ti In N N Ti Ti In Ti Ti In N N Ti Ti In In Ti Ti N N Ti Ti In Ti Ti In N N Ti Ti In Ti Ti In N N Ti Ti In Ti Ti In N N Ti Ti In Ti Ti In N N Ti Ti In", "substrate_atoms": 96, "positions_from_the_learned_potential_A": [[0.73, 2.04, 7.02], [3.94, 4.96, 7.01], [3.02, 2.77, 7.66], [6.22, 4.23, 7.66], [3.42, 5.89, 8.89], [0.21, 1.11, 8.9], [1.1, 6.01, 8.96], [4.32, 0.99, 8.97], [0.01, 4.48, 10.75], [3.22, 2.52, 10.74], [3.96, 4.89, 10.76], [0.74, 2.11, 10.76], [0.72, 5.64, 12.93], [3.93, 1.36, 12.93], [3.21, 5.96, 12.98], [6.42, 1.04, 12.98], [3.4, 2.38, 14.78], [0.18, 4.62, 14.78], [1.06, 2.51, 14.78], [4.28, 4.49, 14.78], [6.42, 1.04, 16.58], [3.21, 5.96, 16.58], [3.93, 1.36, 16.62], [0.72, 5.64, 16.62], [0.72, 2.14, 18.79], [3.93, 4.86, 18.79], [3.21, 2.46, 18.83], [6.42, 4.53, 18.83], [3.4, 5.87, 20.63], [0.18, 1.12, 20.63], [1.06, 6.01, 20.63], [4.28, 0.99, 20.63], [6.42, 4.53, 22.43], [3.21, 2.46, 22.43], [3.93, 4.86, 22.48], [0.72, 2.14, 22.48], [0.89, 5.32, 24.76], [4.09, 1.72, 24.75], [3.41, 5.77, 24.9], [0.14, 1.28, 24.89], [3.42, 2.41, 26.7], [0.16, 4.42, 26.62], [1.08, 2.39, 26.99], [4.3, 4.48, 26.94], [5.73, 2.27, 30.14], [2.26, 2.24, 30.17], [3.97, 1.22, 28.53], [0.73, 5.68, 28.41], [0.73, 9.04, 7.02], [3.94, 11.95, 7.01], [3.02, 9.76, 7.66], [6.22, 11.22, 7.66], [3.42, 12.88, 8.89], [0.21, 8.1, 8.9], [1.1, 13.0, 8.96], [4.32, 7.98, 8.97], [0.01, 11.47, 10.75], [3.22, 9.52, 10.74], [3.96, 11.89, 10.76], [0.74, 9.1, 10.76], [0.72, 12.63, 12.93], [3.93, 8.35, 12.93], [3.21, 12.95, 12.98], [6.42, 8.03, 12.98], [3.4, 9.37, 14.78], [0.18, 11.61, 14.78], [1.06, 9.5, 14.78], [4.28, 11.48, 14.78], [6.42, 8.03, 16.58], [3.21, 12.95, 16.58], [3.93, 8.35, 16.62], [0.72, 12.63, 16.62], [0.72, 9.13, 18.79], [3.93, 11.85, 18.79], [3.21, 9.46, 18.83], [6.42, 11.53, 18.83], [3.4, 12.87, 20.63], [0.18, 8.12, 20.63], [1.06, 13.0, 20.63], [4.28, 7.98, 20.63], [6.42, 11.53, 22.43], [3.21, 9.46, 22.43], [3.93, 11.85, 22.48], [0.72, 9.13, 22.48], [0.84, 12.89, 24.55], [3.94, 8.23, 24.58], [3.25, 13.48, 24.29], [6.34, 7.54, 24.35], [3.52, 9.52, 26.32], [0.2, 11.73, 26.26], [1.14, 9.7, 25.87], [4.39, 11.7, 25.86], [0.57, 7.78, 27.2], [3.36, 12.88, 27.78], [3.99, 7.23, 28.48], [0.7, 12.62, 28.28], [0.79, 2.26, 43.39], [5.61, 4.62, 42.23], [5.61, 13.89, 42.24], [4.0, 12.79, 41.6], [4.0, 5.72, 41.6], [5.61, 6.77, 40.68], [5.61, 11.74, 40.68], [5.6, 2.26, 40.66], [4.0, 4.66, 39.75], [3.99, 13.86, 39.75], [4.0, 9.26, 40.12], [5.6, 12.73, 38.91], [5.61, 5.79, 38.91], [0.78, 6.87, 38.06], [0.78, 11.64, 38.06], [0.78, 2.26, 38.05], [5.61, 4.69, 37.19], [5.6, 13.83, 37.19], [5.6, 9.26, 37.2], [4.0, 12.76, 36.32], [4.0, 5.76, 36.31], [5.6, 6.83, 35.44], [5.61, 11.69, 35.45], [5.6, 2.26, 35.43], [4.0, 4.65, 34.57], [3.99, 13.86, 34.56], [3.99, 9.26, 34.6], [5.61, 12.76, 33.71], [5.61, 5.75, 33.71], [0.79, 6.88, 32.85], [0.78, 11.63, 32.84], [0.78, 2.26, 32.59], [5.62, 4.71, 31.97], [5.59, 13.79, 31.96], [5.52, 9.25, 31.91], [3.98, 12.77, 31.05], [4.0, 5.72, 31.12], [5.6, 6.68, 30.18], [5.64, 11.84, 30.2], [3.96, 9.76, 28.98], [4.0, 2.26, 43.39], [2.4, 4.62, 42.23], [2.39, 13.89, 42.24], [0.78, 12.79, 41.6], [0.78, 5.72, 41.6], [2.39, 6.77, 40.68], [2.39, 11.74, 40.68], [2.39, 2.26, 40.66], [0.78, 4.66, 39.75], [0.78, 13.86, 39.75], [0.78, 9.26, 40.12], [2.39, 12.73, 38.91], [2.39, 5.79, 38.91], [4.0, 6.87, 38.06], [4.0, 11.64, 38.06], [4.0, 2.26, 38.05], [2.39, 4.69, 37.19], [2.39, 13.83, 37.19], [2.39, 9.26, 37.2], [0.78, 12.76, 36.32], [0.78, 5.76, 36.31], [2.39, 6.83, 35.44], [2.39, 11.69, 35.45], [2.39, 2.26, 35.43], [0.78, 4.65, 34.57], [0.78, 13.86, 34.57], [0.78, 9.26, 34.56], [2.38, 12.76, 33.71], [2.39, 5.75, 33.71], [4.0, 6.85, 32.86], [4.0, 11.66, 32.84], [4.0, 2.26, 32.57], [2.39, 4.71, 31.97], [2.39, 13.79, 31.97], [2.47, 9.24, 31.91], [0.77, 12.8, 31.14], [0.8, 5.75, 31.18], [2.42, 6.7, 30.2], [2.31, 11.8, 30.26], [0.75, 9.37, 29.53]], "relaxed_positions_A": [[0.73, 2.04, 7.02], [3.94, 4.96, 7.01], [3.02, 2.77, 7.66], [6.22, 4.23, 7.66], [3.42, 5.89, 8.89], [0.21, 1.11, 8.9], [1.1, 6.01, 8.96], [4.32, 0.99, 8.97], [0.01, 4.48, 10.75], [3.22, 2.52, 10.74], [3.96, 4.89, 10.76], [0.74, 2.11, 10.76], [0.72, 5.64, 12.93], [3.93, 1.36, 12.93], [3.21, 5.96, 12.98], [6.42, 1.04, 12.98], [3.4, 2.38, 14.78], [0.18, 4.62, 14.78], [1.06, 2.51, 14.78], [4.28, 4.49, 14.78], [6.42, 1.04, 16.58], [3.21, 5.96, 16.58], [3.93, 1.36, 16.62], [0.72, 5.64, 16.62], [0.72, 2.14, 18.79], [3.93, 4.86, 18.79], [3.21, 2.46, 18.83], [6.42, 4.53, 18.83], [3.4, 5.87, 20.63], [0.18, 1.12, 20.63], [1.06, 6.01, 20.63], [4.28, 0.99, 20.63], [6.42, 4.53, 22.43], [3.21, 2.46, 22.43], [3.93, 4.86, 22.48], [0.72, 2.14, 22.48], [0.86, 5.34, 24.74], [4.13, 1.7, 24.71], [3.39, 5.78, 24.91], [0.17, 1.2, 24.86], [3.42, 2.39, 26.65], [0.16, 4.41, 26.6], [1.1, 2.36, 26.91], [4.27, 4.46, 26.9], [5.68, 2.25, 30.16], [2.33, 2.25, 30.19], [3.96, 1.21, 28.46], [0.72, 5.5, 28.48], [0.73, 9.04, 7.02], [3.94, 11.95, 7.01], [3.02, 9.76, 7.66], [6.22, 11.22, 7.66], [3.42, 12.88, 8.89], [0.21, 8.1, 8.9], [1.1, 13.0, 8.96], [4.32, 7.98, 8.97], [0.01, 11.47, 10.75], [3.22, 9.52, 10.74], [3.96, 11.89, 10.76], [0.74, 9.1, 10.76], [0.72, 12.63, 12.93], [3.93, 8.35, 12.93], [3.21, 12.95, 12.98], [6.42, 8.03, 12.98], [3.4, 9.37, 14.78], [0.18, 11.61, 14.78], [1.06, 9.5, 14.78], [4.28, 11.48, 14.78], [6.42, 8.03, 16.58], [3.21, 12.95, 16.58], [3.93, 8.35, 16.62], [0.72, 12.63, 16.62], [0.72, 9.13, 18.79], [3.93, 11.85, 18.79], [3.21, 9.46, 18.83], [6.42, 11.53, 18.83], [3.4, 12.87, 20.63], [0.18, 8.12, 20.63], [1.06, 13.0, 20.63], [4.28, 7.98, 20.63], [6.42, 11.53, 22.43], [3.21, 9.46, 22.43], [3.93, 11.85, 22.48], [0.72, 9.13, 22.48], [0.88, 12.81, 24.55], [3.92, 8.22, 24.56], [3.27, 13.47, 24.32], [6.33, 7.6, 24.44], [3.51, 9.5, 26.32], [0.22, 11.66, 26.28], [1.11, 9.62, 25.89], [4.43, 11.67, 25.83], [0.44, 7.77, 27.41], [3.7, 12.68, 28.04], [4.01, 7.25, 28.46], [0.65, 12.58, 28.32], [0.78, 2.28, 43.41], [5.61, 4.65, 42.25], [5.6, 13.91, 42.26], [3.99, 12.81, 41.62], [4.0, 5.74, 41.62], [5.6, 6.79, 40.7], [5.6, 11.76, 40.7], [5.6, 2.29, 40.68], [4.0, 4.68, 39.77], [3.99, 13.88, 39.77], [3.99, 9.28, 40.14], [5.6, 12.75, 38.93], [5.6, 5.81, 38.93], [0.78, 6.89, 38.08], [0.78, 11.66, 38.08], [0.78, 2.29, 38.07], [5.6, 4.71, 37.21], [5.6, 13.85, 37.21], [5.6, 9.28, 37.22], [3.99, 12.78, 36.34], [3.99, 5.78, 36.33], [5.6, 6.85, 35.46], [5.6, 11.71, 35.47], [5.6, 2.29, 35.45], [4.0, 4.69, 34.59], [3.99, 13.88, 34.6], [3.99, 9.28, 34.64], [5.6, 12.78, 33.71], [5.62, 5.79, 33.71], [0.79, 6.91, 32.86], [0.78, 11.64, 32.83], [0.78, 2.3, 32.59], [5.62, 4.74, 31.98], [5.58, 13.83, 31.99], [5.51, 9.27, 31.94], [3.97, 12.82, 31.1], [4.01, 5.71, 31.11], [5.63, 6.69, 30.17], [5.6, 11.84, 30.24], [3.95, 9.79, 29.0], [4.0, 2.28, 43.41], [2.4, 4.65, 42.25], [2.39, 13.91, 42.26], [0.78, 12.81, 41.62], [0.78, 5.74, 41.62], [2.39, 6.79, 40.7], [2.39, 11.76, 40.7], [2.39, 2.29, 40.68], [0.78, 4.68, 39.77], [0.78, 13.88, 39.77], [0.78, 9.28, 40.14], [2.38, 12.75, 38.93], [2.39, 5.81, 38.93], [3.99, 6.89, 38.08], [4.0, 11.66, 38.08], [3.99, 2.29, 38.07], [2.39, 4.71, 37.21], [2.38, 13.85, 37.21], [2.38, 9.28, 37.22], [0.78, 12.78, 36.34], [0.78, 5.78, 36.33], [2.38, 6.85, 35.46], [2.39, 11.71, 35.47], [2.38, 2.29, 35.45], [0.78, 4.68, 34.58], [0.77, 13.88, 34.59], [0.78, 9.29, 34.59], [2.37, 12.78, 33.72], [2.38, 5.79, 33.71], [4.0, 6.87, 32.86], [3.99, 11.67, 32.86], [4.0, 2.3, 32.65], [2.38, 4.73, 31.99], [2.39, 13.83, 32.0], [2.48, 9.26, 31.94], [0.76, 12.87, 31.14], [0.81, 5.76, 31.17], [2.45, 6.73, 30.2], [2.29, 11.81, 30.29], [0.76, 9.36, 29.57]], "largest_force_eV_per_A": 0.054}, "notes_on_the_results": {"warnings": ["The joined cell has rearranged, moving an atom of Ag in Ag₂GeS₃ by 4.3 Å, and another search could end elsewhere.", "The crystals have begun to react or mix, and the values include that. These atoms have lost at least half of their shortest bonds to their own crystal, and are bonded to the other: 2 Ag of Ag₂GeS₃ (from S to In) and 1 S of Ag₂GeS₃ (from Ge to Ti)."]}, "run_times": ["structure search with the learned potential PET-MAD and D3 (176 atoms): 324 s on 16 vCPUs (AMD EPYC).", "r²SCAN+rVV10 potentials and edges of a bulk crystal in our DFT code (12 atoms): 7 s on 16 vCPUs (AMD EPYC).", "HSE06 band edges of a bulk crystal in our DFT code (12 atoms): 14 s on 16 vCPUs (AMD EPYC).", "r²SCAN+rVV10 relaxation of a slab in our DFT code, 3 runs (80 to 176 atoms): 128 to 908 s each on 16 vCPUs (AMD EPYC).", "r²SCAN+rVV10 single point of a slab in our DFT code (176 atoms): 358 s on 60 vCPUs (AMD EPYC).", "r²SCAN+rVV10 single point of a slab in our DFT code, 2 runs (80 to 96 atoms): 40 to 97 s each on 16 vCPUs (AMD EPYC)."]}